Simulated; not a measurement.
{"material": "F-43m CdTe(110) on Amm2 BaTiO₃(010)", "family": "junctions of semiconductors and insulators", "design": {"substrate": "BaTiO3 Amm2", "film": "CdTe", "fit": 1}, "method": "One abrupt interface between two stoichiometric slabs in vacuum, at 0 K, with the film strained to the substrate. Indices are on the axes of each space group's standard setting. Each crystal was relaxed beforehand in r²SCAN+rVV10 in VASP. The learned potential PET-MAD ranked its faces and endings, and with D3 chose the arrangement, and but for magnetic metals and some other magnets set the film's thinning and inner displacements and each slab's far face, which DFT holds as they are. r²SCAN+rVV10 in our DFT code (PAW, 480 eV, dipole correction) relaxed up to 6 Å on each side of the interface, and the same atoms of each slab alone, for up to three pairs of endings. The values are those of the pair with the highest work of separation less the cost of its two cuts, which is the potential's less what the bare slabs gain in DFT. Band edges are those of the unstrained bulk crystals in HSE06, plus any spin–orbit shift from r²SCAN in VASP, lined up by the atoms' potentials in each slab's middle, and followed to the interface along any field there.", "check_against_measurements": {"summary": "The valence offsets were compared with published measurements on 103 pairs, whatever face was measured, and the conduction offsets on 40, many of them derived from measured gaps. They were 0.91 and 0.93 eV off (root mean square). Half of the valence offsets were within 0.38 eV, but 19 missed by over 1 eV, and the worst by 3.9 eV. Sorted afterwards, those with a face that is said to be made neutral by a partly filled plane, or with a warning of a field, did no better than predicting no change, and those with a gap of over 6 eV were about 1.2 eV off. The work and the dipole are unchecked. About a fifth of the library was added after this comparison: most of its magnets, ordered alloys and semimetals, every crystal of over 24 atoms, and those with Pr, Nd or a noble gas.", "properties": {"valence offset": {"bar": "missed, with a mean error in a change of 0.92 eV, against a bar of 0.35 and 1.76 for predicting no change", "least_change_taken_as_resolved": "0.95 eV"}, "conduction offset": {"bar": "missed, with a mean error in a change of 0.70 eV, against a bar of 0.35 and 1.42 for predicting no change", "least_change_taken_as_resolved": "0.95 eV"}}}, "known_limit": "Our DFT code often warns that a k-mesh, which is shifted off Γ, lacks the crystal's symmetry. For 107 bulk crystals with that warning, the HSE06 gaps were within 0.1 eV of VASP's. Its effect on the slabs is untested.", "warnings": ["Nothing tests how far the two crystals would react in time, or whether this interface could be grown. Other faces, endings or oxygen contents can give very different values."], "caution": "Some of these results are doubtful; see the notes after them.", "substrate": {"formula": "BaTiO3", "space_group": "Amm2", "lattice_lengths_A": [3.972, 5.668, 5.683], "face": "(010)", "cells_in_the_ending": 1, "outer_planes_before_relaxing": "O, BaTiO at 1.4 Å, O₂ at 2.8 Å (the cut goes through a plane of O₂, and leaves it partly filled, with O)", "on_the_relaxed_bare_face": "each element's outermost atom lies at a depth of 0.0 Å for O, 1.1 Å for Ba and 1.2 Å for Ti", "hse06_gap_eV": 3.52, "r2scan_rvv10_gap_without_spin_orbit_coupling_eV": 2.44, "spin_orbit_coupling_included": true, "bare_ionisation_energy_eV": 6.99, "bare_electron_affinity_eV": 3.48}, "film": {"formula": "CdTe", "space_group": "F-43m", "lattice_lengths_A": [6.527, 6.527, 6.527], "face": "(110)", "cells_in_the_ending": 1, "outer_planes_before_relaxing": "CdTe, CdTe at 2.3 Å", "on_the_relaxed_bare_face": "each element's outermost atom lies at a depth of 0.0 Å for Te and 0.8 Å for Cd", "note": "The lattice lengths are the unstrained crystal's, and the bare levels the strained film's.", "hse06_gap_eV": 1.29, "r2scan_rvv10_gap_without_spin_orbit_coupling_eV": 1.17, "spin_orbit_coupling_included": true, "bare_ionisation_energy_eV": 5.44, "bare_electron_affinity_eV": 4.14}, "fit": "3 cells of CdTe(110) on 4 of BaTiO₃(010), with [1-1-2] along [100], in 90.3 Å² and 200 atoms; the film is strained by +0.5% and −0.6% in the plane and +0.3% along its normal", "values": {"valence_offset_eV": 2.03, "conduction_offset_eV": -0.19, "work_of_separation_J_per_m2": 0.4, "shortest_distance_across_A": 2.2, "interface_dipole_eV": 0.48, "alignment": "straddling (type I), with the lower conduction edge in CdTe and the higher valence edge in CdTe"}, "standard_errors": {}, "definitions": {"valence_offset_eV": "The film's valence edge less the substrate's.", "conduction_offset_eV": "The film's conduction edge less the substrate's.", "work_of_separation_J_per_m2": "The energy to part the interface into two relaxed slabs, with the film still strained.", "shortest_distance_across_A": "The shortest distance between an atom of the substrate and one of the film.", "interface_dipole_eV": "How far joining raises the film's levels against the substrate's, from where a common vacuum level puts them."}, "search": ["the learned potential PET-MAD, with D3's dispersion, relaxed 32 placings, and has a work of separation of 0.45 J/m² for this one", "BaTiO₃ ends, before relaxing and in one cell of its face, in O, BaTiO at 1.4 Å, O₂ at 2.8 Å (the cut goes through a plane of O₂, and leaves it partly filled, with O)", "CdTe ends, before relaxing and in one cell of its face, in CdTe, CdTe at 2.3 Å"], "other_endings": [], "bonding": "shortest distance across 2.20 Å (Cd–O, the film's atom first); contacts within 1.17 times their covalent radii and 0.7 Å of both atoms' shortest: Cd–O 2.2 per nm² at 2.20–2.30 Å, Te–Ti 1.1 per nm² at 3.32 Å, Te–Ba 3.3 per nm² at 3.50–3.74 Å", "structure": {"cell_A": [[7.943, 0.0, 0.0], [0.0, 11.367, 0.0], [0.0, 0.0, 56.0]], "symbols": "O Ba Ti O O O Ba Ti O O O Ba Ti O O O Ba Ti O O O Ba Ti O O O Ba Ti O O O Ba Ti O O O Ba Ti O O O Ba Ti O O O Ba Ti O O O Ba Ti O O O Ba Ti O O O Ba Ti O O O Ba Ti O O O Ba Ti O O O Ba Ti O O O Ba Ti O O O Ba Ti O O O Ba Ti O O O Ba Ti O O O Ba Ti O O O Ba Ti O O O Ba Ti O O O Ba Ti O O O Ba Ti O O O Ba Ti O O O Ba Ti O O O Ba Ti O O Cd Te Cd Te Cd Te Cd Te Cd Te Cd Te Cd Te Cd Te Cd Te Cd Te Cd Te Cd Te Cd Te Cd Te Cd Te Cd Te Cd Te Cd Te Cd Te Cd Te Cd Te Cd Te Cd Te Cd Te Cd Te Cd Te Cd Te Cd Te Cd Te Cd Te", "substrate_atoms": 140, "positions_from_the_learned_potential_A": [[1.98, 1.42, 6.75], [0.0, 0.01, 7.81], [2.0, 2.63, 7.99], [7.94, 3.01, 7.91], [1.99, 1.51, 9.41], [1.98, 4.43, 9.29], [0.0, 2.85, 10.79], [1.99, 5.6, 10.74], [7.94, 0.06, 10.74], [1.99, 4.35, 12.16], [1.99, 1.51, 12.2], [0.0, 0.01, 13.6], [1.99, 2.78, 13.6], [0.0, 2.92, 13.6], [1.99, 1.51, 14.99], [1.99, 4.35, 15.04], [0.0, 2.85, 16.43], [1.99, 5.62, 16.43], [0.0, 0.08, 16.43], [1.99, 4.35, 17.83], [1.99, 1.51, 17.87], [0.0, 0.01, 19.27], [1.99, 2.78, 19.27], [0.0, 2.92, 19.27], [1.98, 1.53, 20.65], [1.98, 4.36, 20.77], [0.02, 2.87, 22.06], [2.07, 5.64, 22.17], [7.89, 0.08, 22.14], [2.02, 4.46, 23.65], [2.0, 1.53, 23.52], [0.06, 11.36, 25.01], [2.0, 2.72, 24.86], [7.92, 3.06, 24.86], [1.81, 1.6, 26.23], [1.98, 7.1, 6.75], [0.0, 5.69, 7.81], [2.0, 8.31, 7.99], [7.94, 8.7, 7.91], [1.99, 7.2, 9.41], [1.98, 10.12, 9.29], [0.0, 8.54, 10.79], [1.99, 11.28, 10.74], [7.94, 5.75, 10.74], [1.99, 10.04, 12.16], [1.99, 7.2, 12.2], [0.0, 5.69, 13.6], [1.99, 8.47, 13.6], [0.0, 8.6, 13.6], [1.99, 7.2, 14.99], [1.99, 10.04, 15.04], [0.0, 8.53, 16.43], [1.99, 11.31, 16.43], [0.0, 5.76, 16.43], [1.99, 10.04, 17.83], [1.99, 7.2, 17.87], [0.0, 5.69, 19.27], [1.99, 8.47, 19.27], [0.0, 8.6, 19.27], [1.98, 7.2, 20.63], [1.98, 10.04, 20.73], [0.03, 8.55, 22.05], [2.06, 11.29, 22.13], [7.9, 5.75, 22.14], [1.98, 10.14, 23.54], [1.97, 7.23, 23.4], [7.93, 5.71, 24.98], [2.03, 8.28, 24.92], [0.0, 8.66, 24.85], [2.01, 6.92, 26.02], [5.96, 1.42, 6.75], [3.97, 0.01, 7.81], [5.97, 2.63, 7.99], [3.97, 3.01, 7.91], [5.96, 1.51, 9.41], [5.95, 4.43, 9.29], [3.97, 2.85, 10.79], [5.96, 5.6, 10.74], [3.97, 0.06, 10.74], [5.96, 4.35, 12.16], [5.96, 1.51, 12.2], [3.97, 0.01, 13.6], [5.96, 2.78, 13.6], [3.97, 2.92, 13.6], [5.96, 1.51, 14.99], [5.96, 4.35, 15.04], [3.97, 2.85, 16.43], [5.96, 5.62, 16.43], [3.97, 0.08, 16.43], [5.96, 4.35, 17.83], [5.96, 1.51, 17.87], [3.97, 0.01, 19.27], [5.96, 2.78, 19.27], [3.97, 2.92, 19.27], [5.96, 1.5, 20.64], [5.95, 4.34, 20.73], [3.98, 2.87, 22.08], [6.01, 5.6, 22.12], [3.95, 0.09, 22.11], [5.9, 4.43, 23.55], [5.93, 1.56, 23.39], [3.93, 0.02, 25.21], [6.0, 2.63, 24.86], [3.96, 3.0, 25.02], [6.06, 1.34, 26.01], [5.96, 7.1, 6.75], [3.97, 5.69, 7.81], [5.97, 8.31, 7.99], [3.97, 8.7, 7.91], [5.96, 7.2, 9.41], [5.95, 10.12, 9.29], [3.97, 8.54, 10.79], [5.96, 11.28, 10.74], [3.97, 5.75, 10.74], [5.96, 10.04, 12.16], [5.96, 7.2, 12.2], [3.97, 5.69, 13.6], [5.96, 8.47, 13.6], [3.97, 8.6, 13.6], [5.96, 7.2, 14.99], [5.96, 10.04, 15.04], [3.97, 8.53, 16.43], [5.96, 11.31, 16.43], [3.97, 5.76, 16.43], [5.96, 10.04, 17.83], [5.96, 7.2, 17.87], [3.97, 5.69, 19.27], [5.96, 8.47, 19.27], [3.97, 8.6, 19.27], [5.95, 7.22, 20.66], [5.95, 10.04, 20.77], [3.97, 8.55, 22.08], [6.0, 11.34, 22.12], [3.94, 5.78, 22.11], [5.91, 10.15, 23.66], [5.92, 7.16, 23.55], [4.11, 5.74, 25.17], [6.03, 8.49, 24.77], [3.87, 8.7, 24.88], [5.88, 7.7, 26.34], [5.78, 0.44, 48.44], [5.52, 9.16, 49.25], [1.36, 0.76, 46.82], [4.03, 1.71, 46.7], [5.39, 0.72, 44.43], [5.4, 9.25, 44.43], [6.71, 8.29, 42.12], [4.07, 1.68, 42.12], [5.39, 0.72, 39.81], [5.4, 9.25, 39.8], [1.42, 0.72, 37.49], [4.07, 1.68, 37.49], [5.39, 0.72, 35.18], [5.4, 9.25, 35.18], [1.42, 0.72, 32.86], [4.07, 1.68, 32.86], [5.45, 0.5, 30.71], [5.44, 9.08, 30.45], [1.56, 0.92, 28.39], [4.23, 1.54, 28.49], [0.48, 4.23, 48.44], [0.23, 1.58, 49.25], [4.01, 4.55, 46.82], [6.68, 5.49, 46.7], [0.09, 4.5, 44.43], [0.1, 1.68, 44.43], [1.42, 0.72, 42.12], [6.72, 5.46, 42.12], [0.09, 4.5, 39.81], [0.1, 1.68, 39.8], [4.06, 4.5, 37.49], [6.72, 5.46, 37.49], [0.09, 4.5, 35.18], [0.1, 1.68, 35.18], [4.06, 4.5, 32.86], [6.72, 5.46, 32.86], [0.11, 4.44, 30.6], [0.08, 1.65, 30.61], [4.36, 4.16, 29.13], [6.77, 5.15, 28.22], [3.13, 8.02, 48.44], [2.87, 5.37, 49.25], [6.66, 8.34, 46.82], [1.38, 9.28, 46.7], [2.74, 8.29, 44.43], [2.75, 5.46, 44.43], [4.06, 4.5, 42.12], [1.43, 9.25, 42.12], [2.74, 8.29, 39.81], [2.75, 5.46, 39.8], [6.71, 8.29, 37.49], [1.43, 9.25, 37.49], [2.74, 8.29, 35.18], [2.75, 5.46, 35.18], [6.71, 8.29, 32.86], [1.43, 9.25, 32.86], [2.65, 8.57, 30.34], [2.65, 5.66, 30.65], [6.92, 8.0, 28.25], [1.4, 9.48, 27.94]], "relaxed_positions_A": [[1.98, 1.42, 6.75], [0.0, 0.01, 7.81], [2.0, 2.63, 7.99], [7.94, 3.01, 7.91], [1.99, 1.51, 9.41], [1.98, 4.43, 9.29], [0.0, 2.85, 10.79], [1.99, 5.6, 10.74], [7.94, 0.06, 10.74], [1.99, 4.35, 12.16], [1.99, 1.51, 12.2], [0.0, 0.01, 13.6], [1.99, 2.78, 13.6], [0.0, 2.92, 13.6], [1.99, 1.51, 14.99], [1.99, 4.35, 15.04], [0.0, 2.85, 16.43], [1.99, 5.62, 16.43], [0.0, 0.08, 16.43], [1.99, 4.35, 17.83], [1.99, 1.51, 17.87], [0.0, 0.01, 19.27], [1.99, 2.78, 19.27], [0.0, 2.92, 19.27], [1.98, 1.53, 20.65], [1.98, 4.35, 20.75], [0.02, 2.88, 22.07], [2.07, 5.64, 22.16], [7.9, 0.08, 22.13], [2.02, 4.46, 23.64], [2.0, 1.52, 23.51], [0.06, 11.37, 25.01], [1.99, 2.72, 24.85], [7.92, 3.05, 24.84], [1.8, 1.6, 26.23], [1.98, 7.1, 6.75], [0.0, 5.69, 7.81], [2.0, 8.31, 7.99], [7.94, 8.7, 7.91], [1.99, 7.2, 9.41], [1.98, 10.12, 9.29], [0.0, 8.54, 10.79], [1.99, 11.28, 10.74], [7.94, 5.75, 10.74], [1.99, 10.04, 12.16], [1.99, 7.2, 12.2], [0.0, 5.69, 13.6], [1.99, 8.47, 13.6], [0.0, 8.6, 13.6], [1.99, 7.2, 14.99], [1.99, 10.04, 15.04], [0.0, 8.53, 16.43], [1.99, 11.31, 16.43], [0.0, 5.76, 16.43], [1.99, 10.04, 17.83], [1.99, 7.2, 17.87], [0.0, 5.69, 19.27], [1.99, 8.47, 19.27], [0.0, 8.6, 19.27], [1.98, 7.2, 20.63], [1.98, 10.03, 20.72], [0.03, 8.55, 22.05], [2.06, 11.29, 22.12], [7.9, 5.75, 22.13], [1.98, 10.13, 23.53], [1.96, 7.23, 23.38], [7.93, 5.72, 24.96], [2.03, 8.28, 24.91], [-0.0, 8.66, 24.83], [2.01, 6.91, 26.0], [5.96, 1.42, 6.75], [3.97, 0.01, 7.81], [5.97, 2.63, 7.99], [3.97, 3.01, 7.91], [5.96, 1.51, 9.41], [5.95, 4.43, 9.29], [3.97, 2.85, 10.79], [5.96, 5.6, 10.74], [3.97, 0.06, 10.74], [5.96, 4.35, 12.16], [5.96, 1.51, 12.2], [3.97, 0.01, 13.6], [5.96, 2.78, 13.6], [3.97, 2.92, 13.6], [5.96, 1.51, 14.99], [5.96, 4.35, 15.04], [3.97, 2.85, 16.43], [5.96, 5.62, 16.43], [3.97, 0.08, 16.43], [5.96, 4.35, 17.83], [5.96, 1.51, 17.87], [3.97, 0.01, 19.27], [5.96, 2.78, 19.27], [3.97, 2.92, 19.27], [5.95, 1.5, 20.64], [5.95, 4.34, 20.72], [3.98, 2.88, 22.09], [6.0, 5.6, 22.11], [3.95, 0.09, 22.1], [5.9, 4.43, 23.54], [5.93, 1.56, 23.38], [3.92, 0.03, 25.18], [6.0, 2.63, 24.85], [3.96, 2.99, 24.99], [6.07, 1.33, 25.99], [5.96, 7.1, 6.75], [3.97, 5.69, 7.81], [5.97, 8.31, 7.99], [3.97, 8.7, 7.91], [5.96, 7.2, 9.41], [5.95, 10.12, 9.29], [3.97, 8.54, 10.79], [5.96, 11.28, 10.74], [3.97, 5.75, 10.74], [5.96, 10.04, 12.16], [5.96, 7.2, 12.2], [3.97, 5.69, 13.6], [5.96, 8.47, 13.6], [3.97, 8.6, 13.6], [5.96, 7.2, 14.99], [5.96, 10.04, 15.04], [3.97, 8.53, 16.43], [5.96, 11.31, 16.43], [3.97, 5.76, 16.43], [5.96, 10.04, 17.83], [5.96, 7.2, 17.87], [3.97, 5.69, 19.27], [5.96, 8.47, 19.27], [3.97, 8.6, 19.27], [5.95, 7.21, 20.65], [5.95, 10.04, 20.75], [3.96, 8.55, 22.08], [6.0, 11.34, 22.11], [3.94, 5.77, 22.1], [5.91, 10.15, 23.65], [5.92, 7.16, 23.54], [4.11, 5.75, 25.17], [6.02, 8.49, 24.76], [3.87, 8.68, 24.86], [5.89, 7.69, 26.33], [5.78, 0.44, 48.46], [5.52, 9.16, 49.26], [1.37, 0.76, 46.84], [4.03, 1.71, 46.71], [5.39, 0.72, 44.45], [5.4, 9.25, 44.45], [6.71, 8.3, 42.13], [4.08, 1.68, 42.13], [5.39, 0.72, 39.82], [5.4, 9.25, 39.82], [1.42, 0.72, 37.51], [4.08, 1.68, 37.51], [5.39, 0.72, 35.19], [5.4, 9.25, 35.19], [1.42, 0.72, 32.88], [4.08, 1.68, 32.88], [5.43, 0.51, 30.71], [5.45, 9.08, 30.46], [1.57, 0.92, 28.41], [4.23, 1.55, 28.48], [0.48, 4.23, 48.46], [0.23, 1.59, 49.26], [4.01, 4.55, 46.84], [6.68, 5.5, 46.71], [0.1, 4.51, 44.45], [0.1, 1.68, 44.45], [1.42, 0.72, 42.13], [6.72, 5.47, 42.13], [0.1, 4.51, 39.82], [0.1, 1.68, 39.82], [4.07, 4.51, 37.51], [6.72, 5.47, 37.51], [0.1, 4.51, 35.19], [0.1, 1.68, 35.19], [4.07, 4.51, 32.88], [6.72, 5.47, 32.88], [0.12, 4.44, 30.63], [0.07, 1.65, 30.63], [4.38, 4.17, 29.14], [6.81, 5.13, 28.22], [3.13, 8.02, 48.46], [2.88, 5.38, 49.26], [6.66, 8.34, 46.84], [1.38, 9.29, 46.71], [2.74, 8.3, 44.45], [2.75, 5.47, 44.45], [4.07, 4.51, 42.13], [1.43, 9.25, 42.13], [2.74, 8.3, 39.82], [2.75, 5.47, 39.82], [6.71, 8.3, 37.51], [1.43, 9.25, 37.51], [2.74, 8.3, 35.19], [2.75, 5.47, 35.19], [6.71, 8.3, 32.88], [1.43, 9.25, 32.88], [2.65, 8.57, 30.36], [2.66, 5.66, 30.66], [6.91, 7.98, 28.26], [1.4, 9.48, 27.95]], "largest_force_eV_per_A": 0.069}, "notes_on_the_results": {"warnings": ["BaTiO₃'s bare levels, and so the dipole, are those of its partly filled plane, and may be far from a real surface's. So may the line-up, where the crystals hardly bond."]}, "run_times": ["structure search with the learned potential PET-MAD and D3 (200 atoms): 522 s on 16 vCPUs (AMD EPYC).", "r²SCAN+rVV10 potentials and edges of a bulk crystal in our DFT code, 2 runs (2 to 5 atoms): 4 to 17 s each on 16 vCPUs (AMD EPYC, Intel Xeon).", "HSE06 band edges of a bulk crystal in our DFT code, 2 runs (2 to 5 atoms): 9 to 19 s each on 16 vCPUs (AMD EPYC, Intel Xeon).", "r²SCAN+rVV10 relaxation of a slab in our DFT code, 3 runs (60 to 200 atoms): 41 to 568 s each on 16 vCPUs (AMD EPYC).", "r²SCAN+rVV10 single point of a slab in our DFT code, 3 runs (60 to 200 atoms): 51 to 465 s each on 16 vCPUs (AMD EPYC)."]}